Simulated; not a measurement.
{"material": "R-3m CdCN₂(01-12) on Pbca HfO₂(010)", "family": "junctions of semiconductors and insulators", "design": {"substrate": "HfO2 Pbca", "film": "CdCN2", "fit": 1}, "method": "One abrupt interface between two stoichiometric slabs in vacuum, at 0 K, with the film strained to the substrate. Indices are on the axes of each space group's standard setting. Each crystal was relaxed beforehand in r²SCAN+rVV10 in VASP. The learned potential PET-MAD ranked its faces and endings, and with D3 chose the arrangement, and but for magnetic metals and some other magnets set the film's thinning and inner displacements and each slab's far face, which DFT holds as they are. r²SCAN+rVV10 in our DFT code (PAW, 480 eV, dipole correction) relaxed up to 6 Å on each side of the interface, and the same atoms of each slab alone, for up to three pairs of endings. The values are those of the pair with the highest work of separation less the cost of its two cuts, which is the potential's less what the bare slabs gain in DFT. Band edges are those of the unstrained bulk crystals in HSE06, plus any spin–orbit shift from r²SCAN in VASP, lined up by the atoms' potentials in each slab's middle, and followed to the interface along any field there.", "check_against_measurements": {"summary": "The valence offsets were compared with published measurements on 103 pairs, whatever face was measured, and the conduction offsets on 40, many of them derived from measured gaps. They were 0.91 and 0.93 eV off (root mean square). Half of the valence offsets were within 0.38 eV, but 19 missed by over 1 eV, and the worst by 3.9 eV. Sorted afterwards, those with a face that is said to be made neutral by a partly filled plane, or with a warning of a field, did no better than predicting no change, and those with a gap of over 6 eV were about 1.2 eV off. The work and the dipole are unchecked. About a fifth of the library was added after this comparison: most of its magnets, ordered alloys and semimetals, every crystal of over 24 atoms, and those with Pr, Nd or a noble gas.", "properties": {"valence offset": {"bar": "missed, with a mean error in a change of 0.92 eV, against a bar of 0.35 and 1.76 for predicting no change", "least_change_taken_as_resolved": "0.95 eV"}, "conduction offset": {"bar": "missed, with a mean error in a change of 0.70 eV, against a bar of 0.35 and 1.42 for predicting no change", "least_change_taken_as_resolved": "0.95 eV"}}}, "known_limit": "Our DFT code often warns that a k-mesh, which is shifted off Γ, lacks the crystal's symmetry. For 107 bulk crystals with that warning, the HSE06 gaps were within 0.1 eV of VASP's. Its effect on the slabs is untested.", "warnings": ["Nothing tests how far the two crystals would react in time, or whether this interface could be grown. Other faces, endings or oxygen contents can give very different values."], "caution": "Some of these results are doubtful; see the notes after them.", "substrate": {"formula": "HfO2", "space_group": "Pbca", "lattice_lengths_A": [5.037, 9.968, 5.214], "face": "(010)", "cells_in_the_ending": 1, "outer_planes_before_relaxing": "O₂, Hf₂ at 0.9 Å, O₂ at 1.8 Å, O₂ at 2.3 Å", "on_the_relaxed_bare_face": "each element's outermost atom lies at a depth of 0.0 Å for O and 1.0 Å for Hf", "hse06_gap_eV": 6.01, "r2scan_rvv10_gap_without_spin_orbit_coupling_eV": 4.88, "spin_orbit_coupling_included": true, "bare_ionisation_energy_eV": 8.65, "bare_electron_affinity_eV": 2.64}, "film": {"formula": "CdCN2", "space_group": "R-3m", "lattice_lengths_A": [3.533, 3.533, 14.586], "face": "(01-12)", "cells_in_the_ending": 1, "outer_planes_before_relaxing": "N, CdC at 0.5 Å, N at 1.0 Å, N at 2.8 Å", "on_the_relaxed_bare_face": "each element's outermost atom lies at a depth of 0.0 Å for N, 0.5 Å for C and 0.6 Å for Cd", "note": "The lattice lengths are the unstrained crystal's, and the bare levels the strained film's.", "hse06_gap_eV": 3.6, "r2scan_rvv10_gap_without_spin_orbit_coupling_eV": 2.73, "spin_orbit_coupling_included": true, "bare_ionisation_energy_eV": 5.92, "bare_electron_affinity_eV": 2.32}, "fit": "3 cells of CdCN₂(01-12) on 2 of HfO₂(010), with [01-1-1] along [100], in 52.5 Å² and 180 atoms; the film is strained by −1.6% and −4.5% in the plane and +4.5% along its normal", "values": {"valence_offset_eV": 1.95, "conduction_offset_eV": -0.46, "work_of_separation_J_per_m2": 1.03, "shortest_distance_across_A": 2.2, "interface_dipole_eV": -0.78, "alignment": "straddling (type I), with the lower conduction edge in CdCN₂ and the higher valence edge in CdCN₂"}, "standard_errors": {}, "definitions": {"valence_offset_eV": "The film's valence edge less the substrate's.", "conduction_offset_eV": "The film's conduction edge less the substrate's.", "work_of_separation_J_per_m2": "The energy to part the interface into two relaxed slabs, with the film still strained.", "shortest_distance_across_A": "The shortest distance between an atom of the substrate and one of the film.", "interface_dipole_eV": "How far joining raises the film's levels against the substrate's, from where a common vacuum level puts them."}, "search": ["the learned potential PET-MAD, with D3's dispersion, relaxed 32 placings, and has a work of separation of 0.98 J/m² for this one", "HfO₂ ends, before relaxing and in one cell of its face, in O₂, Hf₂ at 0.9 Å, O₂ at 1.8 Å, O₂ at 2.3 Å", "CdCN₂ ends, before relaxing and in one cell of its face, in N, CdC at 0.5 Å, N at 1.0 Å, N at 2.8 Å"], "other_endings": [], "bonding": "shortest distance across 2.20 Å (N–Hf, the film's atom first); contacts within 1.17 times their covalent radii and 0.7 Å of both atoms' shortest: N–Hf 3.8 per nm² at 2.20–2.30 Å, Cd–O 5.7 per nm² at 2.23–2.38 Å, Cd–Hf 1.9 per nm² at 3.68 Å", "structure": {"cell_A": [[5.037, 0.0, 0.0], [0.0, 10.428, 0.0], [0.0, 0.0, 53.76]], "symbols": "O O Hf Hf O O O O Hf Hf O O O O Hf Hf O O O O Hf Hf O O O O Hf Hf O O O O Hf Hf O O O O Hf Hf O O O O Hf Hf O O O O Hf Hf O O O O Hf Hf O O O O Hf Hf O O O O Hf Hf O O O O Hf Hf O O O O Hf Hf O O O O Hf Hf O O O O Hf Hf O O N Cd C N N Cd C N N Cd C N N Cd C N N Cd C N N Cd C N N Cd C N N Cd C N N Cd C N N Cd C N N Cd C N N Cd C N N Cd C N N Cd C N N Cd C N N Cd C N N Cd C N N Cd C N N Cd C N N Cd C N N Cd C N", "substrate_atoms": 96, "positions_from_the_learned_potential_A": [[4.57, 4.41, 7.14], [2.06, 3.42, 7.14], [3.69, 2.94, 8.15], [1.17, 4.88, 8.15], [2.49, 1.2, 8.95], [5.0, 1.41, 8.95], [2.56, 3.92, 9.57], [0.04, 3.9, 9.57], [1.27, 2.38, 10.4], [3.79, 0.23, 10.4], [0.63, 0.66, 11.34], [3.15, 1.95, 11.35], [3.17, 4.57, 12.16], [0.65, 3.25, 12.16], [3.81, 2.79, 13.1], [1.29, 5.03, 13.1], [5.02, 1.24, 14.02], [2.51, 1.36, 14.02], [0.01, 3.97, 14.48], [2.53, 3.85, 14.48], [1.23, 2.42, 15.4], [3.75, 0.18, 15.4], [1.86, 0.64, 16.33], [4.37, 1.96, 16.33], [4.37, 4.57, 17.15], [1.86, 3.25, 17.15], [3.75, 2.79, 18.09], [1.23, 5.03, 18.09], [2.53, 1.24, 19.0], [0.01, 1.36, 19.0], [2.51, 3.97, 19.47], [5.02, 3.85, 19.47], [1.29, 2.42, 20.38], [3.81, 0.18, 20.38], [0.63, 0.66, 21.34], [3.15, 1.95, 21.34], [3.17, 4.56, 22.1], [0.64, 3.26, 22.15], [3.8, 2.83, 23.06], [1.31, 5.01, 23.07], [4.98, 1.3, 23.96], [2.49, 1.28, 23.97], [0.03, 3.98, 24.55], [2.55, 3.86, 24.43], [1.25, 2.36, 25.21], [3.76, 0.31, 25.5], [2.75, 1.82, 26.44], [0.3, 1.08, 26.46], [4.57, 9.62, 7.14], [2.06, 8.63, 7.14], [3.69, 8.16, 8.15], [1.17, 10.09, 8.15], [2.49, 6.41, 8.95], [5.0, 6.62, 8.95], [2.56, 9.13, 9.57], [0.04, 9.11, 9.57], [1.27, 7.59, 10.4], [3.79, 5.45, 10.4], [0.63, 5.87, 11.34], [3.15, 7.16, 11.35], [3.17, 9.79, 12.16], [0.65, 8.46, 12.16], [3.81, 8.0, 13.1], [1.29, 10.24, 13.1], [5.02, 6.46, 14.02], [2.51, 6.58, 14.02], [0.01, 9.19, 14.48], [2.53, 9.06, 14.48], [1.23, 7.64, 15.4], [3.75, 5.4, 15.4], [1.86, 5.86, 16.33], [4.37, 7.18, 16.33], [4.37, 9.78, 17.15], [1.86, 8.47, 17.15], [3.75, 8.0, 18.09], [1.23, 10.24, 18.09], [2.53, 6.46, 19.0], [0.01, 6.58, 19.0], [2.51, 9.19, 19.47], [5.02, 9.06, 19.47], [1.29, 7.64, 20.38], [3.81, 5.4, 20.38], [0.67, 5.85, 21.31], [3.18, 7.18, 21.33], [3.13, 9.76, 22.15], [0.63, 8.46, 22.14], [3.78, 8.04, 23.1], [1.25, 10.21, 23.09], [0.03, 6.46, 23.92], [2.56, 6.54, 23.96], [5.02, 9.21, 24.48], [2.5, 9.08, 24.62], [1.18, 7.51, 25.26], [3.76, 5.5, 25.5], [2.03, 6.05, 26.39], [4.6, 7.1, 26.31], [4.38, 3.25, 46.62], [0.67, 1.51, 46.03], [3.27, 3.25, 46.12], [2.14, 3.25, 45.62], [0.34, 4.98, 43.71], [1.78, 3.24, 43.21], [4.29, 1.51, 43.15], [3.2, 1.51, 42.59], [1.29, 3.29, 40.87], [2.74, 1.48, 40.27], [0.22, 3.22, 40.27], [4.19, 3.15, 39.67], [2.42, 5.02, 37.92], [3.87, 3.22, 37.32], [1.35, 1.48, 37.32], [0.29, 1.41, 36.72], [3.55, 3.29, 34.97], [5.0, 1.48, 34.37], [2.48, 3.22, 34.37], [1.42, 3.15, 33.77], [4.61, 4.91, 32.06], [0.93, 3.17, 31.34], [3.42, 1.45, 31.22], [2.36, 1.4, 30.6], [0.69, 3.3, 28.8], [1.74, 1.3, 28.33], [4.87, 3.75, 28.04], [4.05, 4.24, 27.3], [4.38, 6.72, 46.62], [0.67, 4.99, 46.03], [3.27, 6.72, 46.12], [2.14, 6.72, 45.62], [0.34, 8.46, 43.71], [1.78, 6.72, 43.21], [4.29, 4.98, 43.15], [3.2, 4.98, 42.59], [1.29, 6.76, 40.87], [2.74, 4.96, 40.27], [0.22, 6.69, 40.27], [4.19, 6.62, 39.67], [2.42, 8.5, 37.92], [3.87, 6.7, 37.32], [1.35, 4.96, 37.32], [0.29, 4.88, 36.72], [3.55, 6.76, 34.97], [5.0, 4.96, 34.37], [2.48, 6.69, 34.37], [1.42, 6.62, 33.77], [4.57, 8.39, 32.09], [1.08, 6.64, 31.52], [3.52, 4.83, 31.51], [2.45, 4.75, 30.94], [0.79, 6.64, 29.29], [2.19, 5.04, 28.5], [4.62, 6.74, 29.07], [3.45, 6.81, 28.93], [4.38, 10.2, 46.62], [0.67, 8.46, 46.03], [3.27, 10.2, 46.12], [2.14, 10.2, 45.62], [0.34, 1.51, 43.71], [1.78, 10.2, 43.21], [4.29, 8.46, 43.15], [3.2, 8.46, 42.59], [1.29, 10.24, 40.87], [2.74, 8.43, 40.27], [0.22, 10.17, 40.27], [4.19, 10.1, 39.67], [2.42, 1.55, 37.92], [3.87, 10.17, 37.32], [1.35, 8.43, 37.32], [0.29, 8.36, 36.72], [3.55, 10.24, 34.97], [5.0, 8.43, 34.37], [2.48, 10.17, 34.37], [1.42, 10.1, 33.77], [4.46, 1.5, 31.87], [0.87, 10.19, 31.47], [3.46, 8.49, 31.58], [2.36, 8.58, 31.06], [0.33, 9.98, 29.04], [2.01, 8.41, 28.73], [4.39, 9.89, 28.32], [3.4, 9.81, 27.58]], "relaxed_positions_A": [[4.57, 4.41, 7.14], [2.06, 3.42, 7.14], [3.69, 2.94, 8.15], [1.17, 4.88, 8.15], [2.49, 1.2, 8.95], [5.0, 1.41, 8.95], [2.56, 3.92, 9.57], [0.04, 3.9, 9.57], [1.27, 2.38, 10.4], [3.79, 0.23, 10.4], [0.63, 0.66, 11.34], [3.15, 1.95, 11.35], [3.17, 4.57, 12.16], [0.65, 3.25, 12.16], [3.81, 2.79, 13.1], [1.29, 5.03, 13.1], [5.02, 1.24, 14.02], [2.51, 1.36, 14.02], [0.01, 3.97, 14.48], [2.53, 3.85, 14.48], [1.23, 2.42, 15.4], [3.75, 0.18, 15.4], [1.86, 0.64, 16.33], [4.37, 1.96, 16.33], [4.37, 4.57, 17.15], [1.86, 3.25, 17.15], [3.75, 2.79, 18.09], [1.23, 5.03, 18.09], [2.53, 1.24, 19.0], [0.01, 1.36, 19.0], [2.51, 3.97, 19.47], [5.02, 3.85, 19.47], [1.29, 2.42, 20.38], [3.81, 0.18, 20.38], [0.64, 0.65, 21.33], [3.16, 1.95, 21.33], [3.18, 4.56, 22.1], [0.65, 3.25, 22.15], [3.8, 2.82, 23.06], [1.31, 5.02, 23.06], [4.98, 1.31, 23.96], [2.48, 1.28, 23.97], [0.03, 3.98, 24.53], [2.55, 3.85, 24.42], [1.26, 2.37, 25.21], [3.77, 0.3, 25.5], [2.79, 1.84, 26.41], [0.36, 1.0, 26.42], [4.57, 9.62, 7.14], [2.06, 8.63, 7.14], [3.69, 8.16, 8.15], [1.17, 10.09, 8.15], [2.49, 6.41, 8.95], [5.0, 6.62, 8.95], [2.56, 9.13, 9.57], [0.04, 9.11, 9.57], [1.27, 7.59, 10.4], [3.79, 5.45, 10.4], [0.63, 5.87, 11.34], [3.15, 7.16, 11.35], [3.17, 9.79, 12.16], [0.65, 8.46, 12.16], [3.81, 8.0, 13.1], [1.29, 10.24, 13.1], [5.02, 6.46, 14.02], [2.51, 6.58, 14.02], [0.01, 9.19, 14.48], [2.53, 9.06, 14.48], [1.23, 7.64, 15.4], [3.75, 5.4, 15.4], [1.86, 5.86, 16.33], [4.37, 7.18, 16.33], [4.37, 9.78, 17.15], [1.86, 8.47, 17.15], [3.75, 8.0, 18.09], [1.23, 10.24, 18.09], [2.53, 6.46, 19.0], [0.01, 6.58, 19.0], [2.51, 9.19, 19.47], [5.02, 9.06, 19.47], [1.29, 7.64, 20.38], [3.81, 5.4, 20.38], [0.69, 5.84, 21.3], [3.19, 7.19, 21.32], [3.14, 9.77, 22.15], [0.65, 8.46, 22.14], [3.78, 8.04, 23.1], [1.25, 10.22, 23.08], [0.03, 6.46, 23.91], [2.56, 6.55, 23.93], [5.02, 9.21, 24.46], [2.5, 9.09, 24.62], [1.19, 7.51, 25.26], [3.77, 5.5, 25.48], [1.99, 6.0, 26.34], [4.57, 7.13, 26.26], [4.43, 3.24, 46.61], [0.72, 1.5, 46.02], [3.32, 3.24, 46.11], [2.19, 3.24, 45.6], [0.39, 4.97, 43.7], [1.83, 3.24, 43.19], [4.34, 1.5, 43.14], [3.25, 1.5, 42.58], [1.34, 3.28, 40.86], [2.79, 1.47, 40.25], [0.27, 3.21, 40.26], [4.24, 3.14, 39.65], [2.47, 5.02, 37.91], [3.92, 3.21, 37.31], [1.4, 1.47, 37.31], [0.34, 1.4, 36.71], [3.6, 3.28, 34.96], [5.05, 1.47, 34.36], [2.53, 3.21, 34.36], [1.47, 3.14, 33.76], [4.64, 4.9, 32.05], [0.96, 3.15, 31.33], [3.45, 1.44, 31.2], [2.4, 1.39, 30.56], [0.69, 3.26, 28.77], [1.75, 1.28, 28.31], [4.88, 3.73, 28.01], [4.07, 4.25, 27.26], [4.43, 6.71, 46.61], [0.72, 4.98, 46.02], [3.32, 6.71, 46.11], [2.19, 6.72, 45.6], [0.39, 8.45, 43.7], [1.83, 6.71, 43.19], [4.34, 4.97, 43.14], [3.25, 4.97, 42.58], [1.34, 6.75, 40.86], [2.79, 4.95, 40.25], [0.27, 6.69, 40.26], [4.24, 6.61, 39.65], [2.47, 8.49, 37.91], [3.92, 6.69, 37.31], [1.4, 4.95, 37.31], [0.34, 4.88, 36.71], [3.6, 6.75, 34.96], [5.05, 4.95, 34.36], [2.53, 6.69, 34.36], [1.47, 6.61, 33.76], [4.58, 8.38, 32.08], [1.1, 6.63, 31.5], [3.55, 4.81, 31.49], [2.47, 4.73, 30.91], [0.79, 6.63, 29.27], [2.2, 5.02, 28.49], [4.62, 6.72, 29.05], [3.44, 6.8, 28.89], [4.43, 10.19, 46.61], [0.72, 8.45, 46.02], [3.32, 10.19, 46.11], [2.19, 10.19, 45.6], [0.39, 1.5, 43.7], [1.83, 10.19, 43.19], [4.34, 8.45, 43.14], [3.25, 8.45, 42.58], [1.34, 10.23, 40.86], [2.79, 8.42, 40.25], [0.27, 10.16, 40.26], [4.24, 10.09, 39.65], [2.47, 1.54, 37.91], [3.92, 10.16, 37.31], [1.4, 8.42, 37.31], [0.34, 8.35, 36.71], [3.6, 10.23, 34.96], [5.05, 8.42, 34.36], [2.53, 10.16, 34.36], [1.47, 10.09, 33.76], [4.49, 1.49, 31.87], [0.89, 10.18, 31.46], [3.48, 8.49, 31.56], [2.38, 8.58, 31.03], [0.31, 9.97, 29.05], [2.0, 8.41, 28.74], [4.37, 9.88, 28.33], [3.38, 9.81, 27.58]], "largest_force_eV_per_A": 0.054}, "notes_on_the_results": {"warnings": ["The joined cell has rearranged, moving an atom of O in HfO₂ by 1.5 Å and an atom of N in CdCN₂ by 1.3 Å, and another search could end elsewhere."]}, "run_times": ["structure search with the learned potential PET-MAD and D3 (180 atoms): 600 s on 16 vCPUs (AMD EPYC).", "r²SCAN+rVV10 potentials and edges of a bulk crystal in our DFT code, 2 runs (4 to 24 atoms): 4 to 12 s each on 16 vCPUs (AMD EPYC, Intel Xeon).", "HSE06 band edges of a bulk crystal in our DFT code (24 atoms): 25 s on 60 vCPUs (AMD EPYC).", "HSE06 band edges of a bulk crystal in our DFT code (4 atoms): 6 s on 16 vCPUs (AMD EPYC).", "r²SCAN+rVV10 relaxation of a slab in our DFT code, 3 runs (84 to 180 atoms): 133 to 1,219 s each on 16 vCPUs (Intel Xeon).", "r²SCAN+rVV10 single point of a slab in our DFT code, 3 runs (84 to 180 atoms): 38 to 235 s each on 16 vCPUs (Intel Xeon)."]}